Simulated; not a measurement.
{"material": "Pbca PdS₂(001) on Pm-3m TlBr(100)", "family": "junctions of semiconductors and insulators", "design": {"substrate": "TlBr", "film": "PdS2", "fit": 1}, "method": "One abrupt interface between two stoichiometric slabs in vacuum, at 0 K, with the film strained to the substrate. Indices are on the axes of each space group's standard setting. Each crystal was relaxed beforehand in r²SCAN+rVV10 in VASP. The learned potential PET-MAD ranked its faces and endings, and with D3 chose the arrangement, and but for magnetic metals and some other magnets set the film's thinning and inner displacements and each slab's far face, which DFT holds as they are. r²SCAN+rVV10 in our DFT code (PAW, 480 eV, dipole correction) relaxed up to 6 Å on each side of the interface, and the same atoms of each slab alone, for up to three pairs of endings. The values are those of the pair with the highest work of separation less the cost of its two cuts, which is the potential's less what the bare slabs gain in DFT. Band edges are those of the unstrained bulk crystals in HSE06, plus any spin–orbit shift, lined up by the atoms' potentials in each slab's middle, and followed to the interface along any field there. The spin–orbit shifts of TlBr and PdS₂ are HSE06's own, on that build. They're how far the whole zone's edges move, against the mean potential, when the coupling is turned on.", "check_against_measurements": {"summary": "The valence offsets were compared with published measurements on 103 pairs, whatever face was measured, and the conduction offsets on 40, many of them derived from measured gaps. They were 0.91 and 0.93 eV off (root mean square). Half of the valence offsets were within 0.38 eV, but 19 missed by over 1 eV, and the worst by 3.9 eV. Sorted afterwards, those with a face that is said to be made neutral by a partly filled plane, or with a warning of a field, did no better than predicting no change, and those with a gap of over 6 eV were about 1.2 eV off. The work and the dipole are unchecked. About a fifth of the library was added after this comparison: most of its magnets, ordered alloys and semimetals, every crystal of over 24 atoms, and those with Pr, Nd or a noble gas.", "properties": {"valence offset": {"bar": "missed, with a mean error in a change of 0.92 eV, against a bar of 0.35 and 1.76 for predicting no change", "least_change_taken_as_resolved": "0.95 eV"}, "conduction offset": {"bar": "missed, with a mean error in a change of 0.70 eV, against a bar of 0.35 and 1.42 for predicting no change", "least_change_taken_as_resolved": "0.95 eV"}}}, "warnings": ["Nothing tests how far the two crystals would react in time, or whether this interface could be grown. Other faces, endings or oxygen contents can give very different values."], "caution": "Some of these results are doubtful; see the notes after them.", "substrate": {"formula": "TlBr", "space_group": "Pm-3m", "lattice_lengths_A": [3.952, 3.952, 3.952], "face": "(100)", "cells_in_the_ending": 2, "outer_planes_before_relaxing": "Tl, Br₂ at 2.0 Å", "on_the_relaxed_bare_face": "each element's outermost atom lies at a depth of 0.0 Å for Tl and 1.5 Å for Br", "hse06_gap_eV": 1.81, "r2scan_rvv10_gap_without_spin_orbit_coupling_eV": 2.19, "spin_orbit_coupling_included": true, "bare_ionisation_energy_eV": 4.99, "bare_electron_affinity_eV": 3.18}, "film": {"formula": "PdS2", "space_group": "Pbca", "lattice_lengths_A": [5.48, 5.559, 7.543], "face": "(001)", "cells_in_the_ending": 1, "outer_planes_before_relaxing": "S₂, Pd₂ at 0.6 Å, S₂ at 1.2 Å", "on_the_relaxed_bare_face": "each element's outermost atom lies at a depth of 0.0 Å for S and 0.6 Å for Pd", "note": "The lattice lengths are the unstrained crystal's, and the bare levels the strained film's.", "hse06_gap_eV": 0.87, "r2scan_rvv10_gap_without_spin_orbit_coupling_eV": 0.12, "spin_orbit_coupling_included": true, "bare_ionisation_energy_eV": 5.39, "bare_electron_affinity_eV": 4.51}, "fit": "1 cell of PdS₂(001) on 2 of TlBr(100), with [010] along [011], in 31.2 Å² and 56 atoms; the film is strained by +2.0% and +0.5% in the plane and −3.0% along its normal", "values": {"valence_offset_eV": -0.23, "conduction_offset_eV": -1.16, "work_of_separation_J_per_m2": 0.34, "shortest_distance_across_A": 3.23, "interface_dipole_eV": 0.17, "alignment": "staggered (type II), with the lower conduction edge in PdS₂ and the higher valence edge in TlBr"}, "standard_errors": {}, "definitions": {"valence_offset_eV": "The film's valence edge less the substrate's.", "conduction_offset_eV": "The film's conduction edge less the substrate's.", "work_of_separation_J_per_m2": "The energy to part the interface into two relaxed slabs, with the film still strained.", "shortest_distance_across_A": "The shortest distance between an atom of the substrate and one of the film.", "interface_dipole_eV": "How far joining raises the film's levels against the substrate's, from where a common vacuum level puts them."}, "search": ["the learned potential PET-MAD, with D3's dispersion, relaxed 32 placings, and has a work of separation of 0.33 J/m² for this one", "TlBr(100) is made neutral by a partly filled outer plane, and ends, before relaxing and in 2 cells of its face, in Tl, Br₂ at 2.0 Å", "PdS₂ ends, before relaxing and in one cell of its face, in S₂, Pd₂ at 0.6 Å, S₂ at 1.2 Å"], "other_endings": [], "bonding": "shortest distance across 3.23 Å (Pd–Tl, the film's atom first); contacts within 1.17 times their covalent radii and 0.7 Å of both atoms' shortest: Pd–Tl 3.2 per nm² at 3.23 Å", "structure": {"cell_A": [[3.952, 3.952, 0.0], [-3.952, 3.952, 0.0], [0.0, 0.0, 56.0]], "symbols": "Tl Br Br Tl Tl Br Br Tl Tl Br Br Tl Tl Br Br Tl Tl Br Br Tl S S Pd Pd S S S S Pd Pd S S S S Pd Pd S S S S Pd Pd S S S S Pd Pd S S S S Pd Pd S S", "substrate_atoms": 20, "positions_from_the_learned_potential_A": [[-3.94, 3.96, 7.56], [1.98, 1.98, 9.12], [-1.97, 1.97, 9.12], [-3.95, 3.95, 11.4], [-0.0, 3.95, 10.92], [1.98, 1.98, 13.18], [-1.98, 1.98, 13.18], [0.0, 0.0, 15.16], [-0.0, 3.95, 15.16], [1.98, 1.98, 17.13], [-1.98, 1.98, 17.13], [0.0, 0.0, 19.11], [-0.0, 3.95, 19.11], [1.98, 1.98, 21.08], [-1.98, 1.98, 21.08], [-3.93, 3.94, 23.41], [0.01, 3.94, 22.99], [1.97, 1.99, 25.1], [-1.95, 1.97, 25.13], [-0.01, 4.0, 26.68], [-0.9, 1.3, 48.44], [-0.05, 4.41, 48.44], [-2.0, 3.29, 47.81], [1.94, 3.31, 47.81], [0.83, 1.33, 47.27], [-0.02, 6.13, 47.27], [-1.14, 3.32, 44.8], [1.96, 4.17, 44.8], [-0.03, 1.33, 44.22], [-0.03, 5.28, 44.22], [-2.86, 3.29, 43.63], [1.93, 2.44, 43.63], [-0.89, 1.32, 41.15], [-0.04, 4.42, 41.15], [-2.0, 3.31, 40.56], [1.95, 3.31, 40.56], [0.83, 1.34, 39.98], [-0.02, 6.14, 39.98], [-1.14, 3.31, 37.5], [1.96, 4.17, 37.5], [-0.03, 1.33, 36.91], [-0.03, 5.28, 36.91], [-2.86, 3.29, 36.32], [1.93, 2.44, 36.32], [-0.89, 1.32, 33.84], [-0.04, 4.42, 33.84], [-2.0, 3.31, 33.26], [1.95, 3.31, 33.26], [0.84, 1.34, 32.67], [-0.02, 6.15, 32.67], [-1.16, 3.33, 30.2], [1.96, 4.18, 30.2], [-0.02, 1.34, 29.64], [-0.04, 5.3, 29.63], [-2.87, 3.31, 29.01], [1.93, 2.45, 29.03]], "relaxed_positions_A": [[-3.94, 3.96, 7.56], [1.98, 1.98, 9.12], [-1.97, 1.97, 9.12], [-3.95, 3.95, 11.4], [-0.0, 3.95, 10.92], [1.98, 1.98, 13.18], [-1.98, 1.98, 13.18], [0.0, 0.0, 15.16], [0.0, 3.95, 15.16], [1.98, 1.98, 17.13], [-1.98, 1.98, 17.13], [0.0, 0.0, 19.11], [0.0, 3.95, 19.11], [1.98, 1.98, 21.08], [-1.98, 1.98, 21.08], [-3.95, 3.95, 23.34], [0.01, 3.95, 22.88], [1.96, 1.98, 25.1], [-1.96, 1.97, 25.14], [-0.01, 4.01, 26.59], [-0.91, 1.3, 48.42], [-0.06, 4.41, 48.42], [-2.01, 3.29, 47.79], [1.93, 3.3, 47.79], [0.82, 1.33, 47.25], [-0.03, 6.13, 47.25], [-1.15, 3.31, 44.78], [1.95, 4.17, 44.78], [-0.03, 1.33, 44.2], [-0.04, 5.28, 44.2], [-2.87, 3.29, 43.61], [1.93, 2.44, 43.61], [-0.9, 1.32, 41.13], [-0.05, 4.42, 41.13], [-2.01, 3.31, 40.54], [1.94, 3.31, 40.54], [0.82, 1.34, 39.96], [-0.02, 6.14, 39.96], [-1.15, 3.31, 37.48], [1.95, 4.16, 37.48], [-0.03, 1.33, 36.89], [-0.04, 5.28, 36.89], [-2.87, 3.29, 36.3], [1.93, 2.44, 36.3], [-0.9, 1.32, 33.82], [-0.05, 4.42, 33.82], [-2.01, 3.31, 33.23], [1.94, 3.31, 33.23], [0.83, 1.34, 32.64], [-0.02, 6.14, 32.63], [-1.15, 3.33, 30.14], [1.97, 4.18, 30.14], [-0.02, 1.34, 29.57], [-0.03, 5.3, 29.55], [-2.87, 3.31, 28.93], [1.94, 2.46, 28.95]], "largest_force_eV_per_A": 0.017}, "notes_on_the_results": {"warnings": ["TlBr's bare levels, and so the dipole, are those of its partly filled plane, and may be far from a real surface's. So may the line-up, where the crystals hardly bond.", "The comparison with measurements had no search of the whole zone, and took every spin–orbit shift from r²SCAN, so it doesn't test how the edges of TlBr and PdS₂ are found here."]}, "run_times": ["structure search with the learned potential PET-MAD and D3 (56 atoms): 106 s on 16 vCPUs (Intel Xeon).", "r²SCAN+rVV10 potentials and edges of a bulk crystal in our DFT code, 2 runs (2 to 12 atoms): 5 s each on 16 vCPUs (AMD EPYC, Intel Xeon).", "HSE06 band edges of a bulk crystal in our DFT code, 2 runs (2 to 12 atoms): 5 to 8 s each on 16 vCPUs (AMD EPYC).", "r²SCAN+rVV10 relaxation of a slab in our DFT code, 3 runs (20 to 56 atoms): 47 to 247 s each on 16 vCPUs (Intel Xeon).", "r²SCAN+rVV10 single point of a slab in our DFT code, 3 runs (20 to 56 atoms): 24 to 41 s each on 16 vCPUs (AMD EPYC, Intel Xeon).", "HSE06 band edges of TlBr, at listed points and over the zone, in our DFT code (2 atoms): 7 s on 16 vCPUs (AMD EPYC).", "HSE06 band edges of TlBr over the zone, without and with spin–orbit coupling, each started from r²SCAN, in our DFT code (2 atoms): 58 s on 16 vCPUs (Intel Xeon).", "HSE06 band edges of PdS₂, at listed points and over the zone, in our DFT code (12 atoms): 15 s on 16 vCPUs (AMD EPYC).", "HSE06 band edges of PdS₂ over the zone, without and with spin–orbit coupling, each started from r²SCAN, in our DFT code (12 atoms): 177 s on 16 vCPUs (Intel Xeon)."]}